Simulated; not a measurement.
{"material": "F-43m InP(110) on Pa-3 MgTe₂(110)", "family": "junctions of semiconductors and insulators", "design": {"substrate": "MgTe2", "film": "InP", "fit": 1}, "method": "One abrupt interface between two stoichiometric slabs in vacuum, at 0 K, with the film strained to the substrate. Indices are on the axes of each space group's standard setting. Each crystal was relaxed beforehand in r²SCAN+rVV10 in VASP. The learned potential PET-MAD ranked its faces and endings, and with D3 chose the arrangement, and but for magnetic metals and some other magnets set the film's thinning and inner displacements and each slab's far face, which DFT holds as they are. r²SCAN+rVV10 in our DFT code (PAW, 480 eV, dipole correction) relaxed up to 6 Å on each side of the interface, and the same atoms of each slab alone, for up to three pairs of endings. The values are those of the pair with the highest work of separation less the cost of its two cuts, which is the potential's less what the bare slabs gain in DFT. Band edges are those of the unstrained bulk crystals in HSE06, plus any spin–orbit shift from r²SCAN in VASP, lined up by the atoms' potentials in each slab's middle, and followed to the interface along any field there.", "check_against_measurements": {"summary": "The valence offsets were compared with published measurements on 103 pairs, whatever face was measured, and the conduction offsets on 40, many of them derived from measured gaps. They were 0.91 and 0.93 eV off (root mean square). Half of the valence offsets were within 0.38 eV, but 19 missed by over 1 eV, and the worst by 3.9 eV. Sorted afterwards, those with a face that is said to be made neutral by a partly filled plane, or with a warning of a field, did no better than predicting no change, and those with a gap of over 6 eV were about 1.2 eV off. The work and the dipole are unchecked. About a fifth of the library was added after this comparison: most of its magnets, ordered alloys and semimetals, every crystal of over 24 atoms, and those with Pr, Nd or a noble gas.", "properties": {"valence offset": {"bar": "missed, with a mean error in a change of 0.92 eV, against a bar of 0.35 and 1.76 for predicting no change", "least_change_taken_as_resolved": "0.95 eV"}, "conduction offset": {"bar": "missed, with a mean error in a change of 0.70 eV, against a bar of 0.35 and 1.42 for predicting no change", "least_change_taken_as_resolved": "0.95 eV"}}}, "known_limit": "Our DFT code often warns that a k-mesh, which is shifted off Γ, lacks the crystal's symmetry. For 107 bulk crystals with that warning, the HSE06 gaps were within 0.1 eV of VASP's. Its effect on the slabs is untested.", "warnings": ["Nothing tests how far the two crystals would react in time, or whether this interface could be grown. Other faces, endings or oxygen contents can give very different values."], "caution": "Some of these results are doubtful; see the notes after them.", "substrate": {"formula": "MgTe2", "space_group": "Pa-3", "lattice_lengths_A": [7.043, 7.043, 7.043], "face": "(110)", "cells_in_the_ending": 1, "outer_planes_before_relaxing": "Te, Mg₂Te₂ at 1.1 Å, Te₂ at 2.4 Å (the cut goes through a plane of Te₂, and leaves it partly filled, with Te)", "on_the_relaxed_bare_face": "each element's outermost atom lies at a depth of 0.0 Å for Te and 1.5 Å for Mg", "hse06_gap_eV": 1.74, "r2scan_rvv10_gap_without_spin_orbit_coupling_eV": 1.33, "spin_orbit_coupling_included": true, "bare_ionisation_energy_eV": 5.43, "bare_electron_affinity_eV": 3.69}, "film": {"formula": "InP", "space_group": "F-43m", "lattice_lengths_A": [5.886, 5.886, 5.886], "face": "(110)", "cells_in_the_ending": 1, "outer_planes_before_relaxing": "InP, InP at 2.1 Å", "on_the_relaxed_bare_face": "each element's outermost atom lies at a depth of 0.0 Å for P and 0.7 Å for In", "note": "The lattice lengths are the unstrained crystal's, and the bare levels the strained film's.", "hse06_gap_eV": 1.38, "r2scan_rvv10_gap_without_spin_orbit_coupling_eV": 1.06, "spin_orbit_coupling_included": true, "bare_ionisation_energy_eV": 5.54, "bare_electron_affinity_eV": 4.16}, "fit": "3 cells of InP(110) on 1 of MgTe₂(110), with [1-1-2] along [001], in 70.2 Å² and 120 atoms; the film is strained by −2.3% and −2.3% in the plane and +1.9% along its normal", "values": {"valence_offset_eV": -0.11, "conduction_offset_eV": -0.47, "work_of_separation_J_per_m2": 0.78, "shortest_distance_across_A": 2.52, "interface_dipole_eV": -0.0, "alignment": "between types I and II, as the two valence edges are nearly level"}, "standard_errors": {}, "definitions": {"valence_offset_eV": "The film's valence edge less the substrate's.", "conduction_offset_eV": "The film's conduction edge less the substrate's.", "work_of_separation_J_per_m2": "The energy to part the interface into two relaxed slabs, with the film still strained.", "shortest_distance_across_A": "The shortest distance between an atom of the substrate and one of the film.", "interface_dipole_eV": "How far joining raises the film's levels against the substrate's, from where a common vacuum level puts them."}, "search": ["the learned potential PET-MAD, with D3's dispersion, relaxed 32 placings, and has a work of separation of 0.76 J/m² for this one", "MgTe₂ ends, before relaxing and in one cell of its face, in Te, Mg₂Te₂ at 1.1 Å, Te₂ at 2.4 Å (the cut goes through a plane of Te₂, and leaves it partly filled, with Te)", "InP ends, before relaxing and in one cell of its face, in InP, InP at 2.1 Å"], "other_endings": [], "bonding": "shortest distance across 2.52 Å (P–Te, the film's atom first); contacts within 1.17 times their covalent radii and 0.7 Å of both atoms' shortest: P–Te 1.4 per nm² at 2.52 Å, P–Mg 2.9 per nm² at 2.79–2.80 Å, In–Te 4.3 per nm² at 2.88–3.04 Å, In–Mg 1.4 per nm² at 3.11 Å", "structure": {"cell_A": [[7.043, 0.0, 0.0], [0.0, 9.96, 0.0], [0.0, 0.0, 60.48]], "symbols": "Te Mg Mg Te Te Te Te Mg Mg Te Te Te Te Mg Mg Te Te Te Te Mg Mg Te Te Te Te Mg Mg Te Te Te Te Mg Mg Te Te Te Te Mg Mg Te Te Te Te Mg Mg Te Te Te Te Mg Mg Te Te Te In P In P In P In P In P In P In P In P In P In P In P In P In P In P In P In P In P In P In P In P In P In P In P In P In P In P In P In P In P In P In P In P In P", "substrate_atoms": 54, "positions_from_the_learned_potential_A": [[4.68, 4.92, 7.69], [6.94, 0.11, 9.32], [7.02, 5.01, 9.23], [2.59, 1.09, 8.84], [4.37, 8.89, 8.76], [2.85, 5.05, 9.79], [6.17, 2.6, 10.32], [3.57, 7.52, 11.26], [3.38, 2.48, 11.31], [6.23, 6.39, 11.52], [0.88, 8.56, 11.44], [0.77, 2.49, 12.58], [4.3, 0.02, 12.72], [0.0, 4.98, 13.87], [0.0, 0.0, 13.87], [2.72, 6.11, 13.87], [4.32, 3.85, 13.87], [2.72, 0.0, 15.0], [6.25, 7.47, 15.23], [3.52, 2.49, 16.36], [3.52, 7.47, 16.36], [6.25, 1.36, 16.36], [0.8, 3.62, 16.36], [0.8, 7.47, 17.49], [4.32, 4.98, 17.72], [0.0, 0.0, 18.85], [0.0, 4.98, 18.85], [2.72, 1.13, 18.85], [4.32, 8.83, 18.85], [2.72, 4.98, 19.98], [6.25, 2.49, 20.21], [3.52, 7.47, 21.34], [3.52, 2.49, 21.34], [6.25, 6.34, 21.34], [0.8, 8.6, 21.34], [0.8, 2.49, 22.47], [4.32, 0.0, 22.7], [0.0, 4.98, 23.83], [0.0, 0.0, 23.83], [2.72, 6.11, 23.83], [4.32, 3.85, 23.83], [2.78, 9.93, 25.01], [6.25, 7.5, 25.13], [3.67, 2.61, 26.4], [3.59, 7.29, 26.33], [6.22, 1.31, 26.41], [0.91, 3.45, 26.12], [0.85, 7.72, 27.36], [4.25, 4.96, 27.87], [6.79, 9.86, 29.04], [6.9, 5.26, 27.93], [2.57, 1.18, 29.13], [4.1, 8.74, 28.89], [1.4, 4.12, 30.0], [3.02, 7.28, 52.12], [0.82, 8.22, 52.79], [6.88, 7.52, 50.51], [4.5, 8.33, 50.4], [3.35, 7.52, 48.28], [0.96, 8.32, 48.34], [6.89, 7.53, 46.19], [4.5, 8.33, 46.19], [3.37, 7.53, 44.07], [0.98, 8.33, 44.07], [6.89, 7.53, 41.95], [4.5, 8.33, 41.95], [3.37, 7.53, 39.83], [0.98, 8.33, 39.83], [6.89, 7.53, 37.71], [4.5, 8.33, 37.71], [3.33, 7.58, 35.59], [0.92, 8.31, 35.53], [6.81, 7.52, 33.36], [4.42, 8.31, 33.41], [3.12, 7.58, 31.33], [0.73, 8.31, 31.16], [5.37, 3.96, 52.12], [3.17, 4.9, 52.79], [2.19, 4.2, 50.51], [6.85, 5.01, 50.4], [5.69, 4.2, 48.28], [3.3, 5.0, 48.34], [2.19, 4.21, 46.19], [6.85, 5.01, 46.19], [5.71, 4.21, 44.07], [3.33, 5.01, 44.07], [2.19, 4.21, 41.95], [6.85, 5.01, 41.95], [5.71, 4.21, 39.83], [3.33, 5.01, 39.83], [2.19, 4.21, 37.71], [6.85, 5.01, 37.71], [5.69, 4.18, 35.62], [3.34, 5.06, 35.65], [2.15, 4.28, 33.58], [6.77, 5.0, 33.49], [5.77, 3.97, 31.37], [3.29, 5.03, 31.42], [0.68, 0.64, 52.12], [5.52, 1.58, 52.79], [4.54, 0.88, 50.51], [2.15, 1.69, 50.4], [1.0, 0.88, 48.28], [5.65, 1.68, 48.34], [4.54, 0.89, 46.19], [2.16, 1.69, 46.19], [1.02, 0.89, 44.07], [5.68, 1.69, 44.07], [4.54, 0.89, 41.95], [2.16, 1.69, 41.95], [1.02, 0.89, 39.83], [5.68, 1.69, 39.83], [4.54, 0.89, 37.71], [2.16, 1.69, 37.71], [1.04, 0.86, 35.62], [5.7, 1.66, 35.56], [4.67, 0.86, 33.35], [2.32, 1.76, 33.61], [1.08, 0.81, 31.71], [5.75, 1.48, 31.11]], "relaxed_positions_A": [[4.68, 4.92, 7.69], [6.94, 0.11, 9.32], [7.02, 5.01, 9.23], [2.59, 1.09, 8.84], [4.37, 8.89, 8.76], [2.85, 5.05, 9.79], [6.17, 2.6, 10.32], [3.57, 7.52, 11.26], [3.38, 2.48, 11.31], [6.23, 6.39, 11.52], [0.88, 8.56, 11.44], [0.77, 2.49, 12.58], [4.3, 0.02, 12.72], [0.0, 4.98, 13.87], [0.0, 0.0, 13.87], [2.72, 6.11, 13.87], [4.32, 3.85, 13.87], [2.72, 0.0, 15.0], [6.25, 7.47, 15.23], [3.52, 2.49, 16.36], [3.52, 7.47, 16.36], [6.25, 1.36, 16.36], [0.8, 3.62, 16.36], [0.8, 7.47, 17.49], [4.32, 4.98, 17.72], [0.0, 0.0, 18.85], [0.0, 4.98, 18.85], [2.72, 1.13, 18.85], [4.32, 8.83, 18.85], [2.72, 4.98, 19.98], [6.25, 2.49, 20.21], [3.52, 7.47, 21.34], [3.52, 2.49, 21.34], [6.25, 6.34, 21.34], [0.8, 8.6, 21.34], [0.8, 2.49, 22.47], [4.32, 0.0, 22.7], [0.0, 4.98, 23.83], [0.0, 0.0, 23.83], [2.72, 6.11, 23.83], [4.32, 3.85, 23.83], [2.79, 9.94, 25.01], [6.25, 7.5, 25.13], [3.68, 2.6, 26.38], [3.6, 7.29, 26.34], [6.24, 1.32, 26.44], [0.92, 3.45, 26.13], [0.86, 7.73, 27.34], [4.27, 4.95, 27.88], [6.79, 9.86, 29.06], [6.93, 5.27, 27.95], [2.58, 1.17, 29.18], [4.1, 8.73, 28.91], [1.41, 4.13, 30.03], [3.0, 7.29, 52.15], [0.79, 8.22, 52.82], [6.86, 7.53, 50.54], [4.47, 8.33, 50.42], [3.32, 7.52, 48.3], [0.93, 8.32, 48.36], [6.86, 7.54, 46.22], [4.48, 8.34, 46.22], [3.34, 7.54, 44.1], [0.96, 8.34, 44.1], [6.86, 7.54, 41.98], [4.48, 8.34, 41.98], [3.34, 7.54, 39.86], [0.96, 8.34, 39.86], [6.86, 7.54, 37.74], [4.48, 8.34, 37.74], [3.31, 7.58, 35.61], [0.9, 8.31, 35.56], [6.8, 7.53, 33.39], [4.4, 8.32, 33.43], [3.1, 7.59, 31.35], [0.7, 8.3, 31.18], [5.34, 3.97, 52.15], [3.14, 4.9, 52.82], [2.16, 4.21, 50.54], [6.82, 5.01, 50.42], [5.67, 4.2, 48.3], [3.28, 5.0, 48.36], [2.16, 4.22, 46.22], [6.82, 5.02, 46.22], [5.69, 4.22, 44.1], [3.3, 5.02, 44.1], [2.16, 4.22, 41.98], [6.82, 5.02, 41.98], [5.69, 4.22, 39.86], [3.3, 5.02, 39.86], [2.16, 4.22, 37.74], [6.82, 5.02, 37.74], [5.66, 4.18, 35.65], [3.31, 5.06, 35.67], [2.11, 4.28, 33.6], [6.73, 5.0, 33.52], [5.74, 3.96, 31.39], [3.27, 5.04, 31.45], [0.65, 0.65, 52.15], [5.49, 1.58, 52.82], [4.51, 0.89, 50.54], [2.13, 1.69, 50.42], [0.97, 0.88, 48.3], [5.63, 1.68, 48.36], [4.51, 0.89, 46.22], [2.13, 1.7, 46.22], [0.99, 0.89, 44.1], [5.65, 1.7, 44.1], [4.51, 0.89, 41.98], [2.13, 1.7, 41.98], [0.99, 0.89, 39.86], [5.65, 1.7, 39.86], [4.51, 0.89, 37.74], [2.13, 1.7, 37.74], [1.02, 0.86, 35.64], [5.67, 1.66, 35.58], [4.66, 0.87, 33.35], [2.3, 1.77, 33.64], [1.07, 0.8, 31.73], [5.73, 1.48, 31.11]], "largest_force_eV_per_A": 0.022}, "notes_on_the_results": {"warnings": ["MgTe₂'s bare levels, and so the dipole, are those of its partly filled plane, and may be far from a real surface's. So may the line-up, where the crystals hardly bond.", "The joined cell has rearranged, moving an atom of Te in MgTe₂ by 1.6 Å, and another search could end elsewhere."]}, "run_times": ["structure search with the learned potential PET-MAD and D3 (120 atoms): 309 s on 16 vCPUs (AMD EPYC).", "r²SCAN+rVV10 potentials and edges of a bulk crystal in our DFT code, 2 runs (2 to 12 atoms): 6 to 13 s each on 16 vCPUs (AMD EPYC, Intel Xeon).", "HSE06 band edges of a bulk crystal in our DFT code, 2 runs (2 to 12 atoms): 18 to 19 s each on 16 vCPUs (AMD EPYC, Intel Xeon).", "r²SCAN+rVV10 relaxation of a slab in our DFT code, 3 runs (54 to 120 atoms): 39 to 135 s each on 16 vCPUs (AMD EPYC).", "r²SCAN+rVV10 single point of a slab in our DFT code, 3 runs (54 to 120 atoms): 27 to 182 s each on 16 vCPUs (AMD EPYC, Intel Xeon)."]}